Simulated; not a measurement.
{"material": "P4₂/mnm NiF₂(100) on Fm-3m RbBr(100)", "family": "junctions of semiconductors and insulators", "design": {"substrate": "RbBr", "film": "NiF2", "fit": 1}, "method": "One abrupt interface between two stoichiometric slabs in vacuum, at 0 K, with the film strained to the substrate. Indices are on the axes of each space group's standard setting. Each crystal was relaxed beforehand in r²SCAN+rVV10 in VASP. The learned potential PET-MAD ranked its faces and endings, and with D3 chose the arrangement, and but for magnetic metals and some other magnets set the film's thinning and inner displacements and each slab's far face, which DFT holds as they are. r²SCAN+rVV10 in our DFT code (PAW, 480 eV, dipole correction) relaxed up to 6 Å on each side of the interface, and the same atoms of each slab alone, for up to three pairs of endings. The values are those of the pair with the highest work of separation less the cost of its two cuts, which is the potential's less what the bare slabs gain in DFT. Band edges are those of the unstrained bulk crystals in HSE06, plus any spin–orbit shift from r²SCAN in VASP, lined up by the atoms' potentials in each slab's middle, and followed to the interface along any field there.", "check_against_measurements": {"summary": "The valence offsets were compared with published measurements on 103 pairs, whatever face was measured, and the conduction offsets on 40, many of them derived from measured gaps. They were 0.91 and 0.93 eV off (root mean square). Half of the valence offsets were within 0.38 eV, but 19 missed by over 1 eV, and the worst by 3.9 eV. Sorted afterwards, those with a face that is said to be made neutral by a partly filled plane, or with a warning of a field, did no better than predicting no change, and those with a gap of over 6 eV were about 1.2 eV off. The work and the dipole are unchecked. About a fifth of the library was added after this comparison: most of its magnets, ordered alloys and semimetals, every crystal of over 24 atoms, and those with Pr, Nd or a noble gas.", "properties": {"valence offset": {"bar": "missed, with a mean error in a change of 0.92 eV, against a bar of 0.35 and 1.76 for predicting no change", "least_change_taken_as_resolved": "0.95 eV"}, "conduction offset": {"bar": "missed, with a mean error in a change of 0.70 eV, against a bar of 0.35 and 1.42 for predicting no change", "least_change_taken_as_resolved": "0.95 eV"}}}, "known_limit": "Our DFT code often warns that a k-mesh, which is shifted off Γ, lacks the crystal's symmetry. For 107 bulk crystals with that warning, the HSE06 gaps were within 0.1 eV of VASP's. Its effect on the slabs is untested.", "warnings": ["HSE06 can miss a magnet's gap by over 1 eV. It makes those of iron(III)'s and chromium(III)'s oxides too wide, and those of manganese(II)'s compounds too narrow.", "Nothing tests how far the two crystals would react in time, or whether this interface could be grown. Other faces, endings or oxygen contents can give very different values."], "substrate": {"formula": "RbBr", "space_group": "Fm-3m", "lattice_lengths_A": [6.857, 6.857, 6.857], "face": "(100)", "cells_in_the_ending": 1, "outer_planes_before_relaxing": "RbBr, RbBr at 3.4 Å", "on_the_relaxed_bare_face": "each element's outermost atom lies at a depth of 0.0 Å for Br and 0.0 Å for Rb", "hse06_gap_eV": 5.36, "r2scan_rvv10_gap_without_spin_orbit_coupling_eV": 4.85, "spin_orbit_coupling_included": true, "bare_ionisation_energy_eV": 6.38, "bare_electron_affinity_eV": 1.02}, "film": {"formula": "NiF2", "space_group": "P4_2/mnm", "lattice_lengths_A": [4.618, 4.618, 3.058], "face": "(100)", "cells_in_the_ending": 1, "outer_planes_before_relaxing": "F, Ni at 0.9 Å, F at 1.8 Å, F at 2.3 Å", "on_the_relaxed_bare_face": "each element's outermost atom lies at a depth of 0.0 Å for F and 1.0 Å for Ni", "space_group_note": "The group is that without the spins. The cell was relaxed in a magnetic order of lower symmetry.", "note": "The lattice lengths are the unstrained crystal's, and the bare levels the strained film's.", "hse06_gap_eV": 5.99, "r2scan_rvv10_gap_without_spin_orbit_coupling_eV": 3.04, "spin_orbit_coupling_included": false, "bare_ionisation_energy_eV": 9.75, "bare_electron_affinity_eV": 3.77}, "fit": "5 cells of NiF₂(100) on 3 of RbBr(100), with [010] along [011], in 70.5 Å² and 156 atoms; the film is strained by +5.0% and −4.9% in the plane and −0.6% along its normal", "values": {"valence_offset_eV": -1.38, "conduction_offset_eV": -0.75, "work_of_separation_J_per_m2": 0.42, "shortest_distance_across_A": 2.62, "interface_dipole_eV": 2.0, "alignment": "staggered (type II), with the lower conduction edge in NiF₂ and the higher valence edge in RbBr"}, "standard_errors": {}, "definitions": {"valence_offset_eV": "The film's valence edge less the substrate's.", "conduction_offset_eV": "The film's conduction edge less the substrate's.", "work_of_separation_J_per_m2": "The energy to part the interface into two relaxed slabs, with the film still strained.", "shortest_distance_across_A": "The shortest distance between an atom of the substrate and one of the film.", "interface_dipole_eV": "How far joining raises the film's levels against the substrate's, from where a common vacuum level puts them."}, "search": ["the learned potential PET-MAD, with D3's dispersion, relaxed 32 placings, and has a work of separation of 0.37 J/m² for this one", "RbBr ends, before relaxing and in one cell of its face, in RbBr, RbBr at 3.4 Å", "NiF₂ ends, before relaxing and in one cell of its face, in F, Ni at 0.9 Å, F at 1.8 Å, F at 2.3 Å", "the potential has no spin, and was given Mg in place of Ni"], "other_endings": [], "bonding": "shortest distance across 2.62 Å (Ni–Br, the film's atom first); contacts within 1.17 times their covalent radii and 0.7 Å of both atoms' shortest: Ni–Br 1.4 per nm² at 2.62 Å, F–Rb 7.1 per nm² at 2.65–3.06 Å", "magnetism": ["bulk NiF₂ is antiferromagnetic, with 1.7 µB on Ni, which came lowest from 7 collinear starts in VASP's r²SCAN before it was relaxed, by 14 meV for each magnetic atom; longer and non-collinear orders weren't tried, and the real crystal's may differ", "in our DFT code's spheres, which differ from VASP's, its magnetic atoms nearest the interface have 1.6 to 1.7 µB on Ni, against 1.7 µB on Ni at the bare face; inside the slab they have 1.7 µB on Ni", "NiF₂'s cells are counted as magnetic ones, and its slab's moments needn't cancel", "with spins started as in the bulk, the joined cell has 0.0 µB, and its parts 0.0"], "moments_of_the_structures_atoms_bohr_magnetons": [-0.0, -0.0, -0.0, 0.0, 0.0, 0.0, 0.0, 0.0, 0.0, 0.0, 0.0, 0.01, 0.0, -0.0, -0.0, 0.0, 0.0, 0.0, 0.0, 0.0, 0.0, 0.0, 0.0, 0.05, 0.0, -0.0, -0.0, -0.0, 0.0, 0.0, 0.0, 0.0, 0.0, 0.0, 0.0, 0.01, -0.1, -1.65, -0.02, 0.03, 1.69, 0.04, -0.04, -1.69, -0.04, 0.04, 1.69, 0.04, -0.04, -1.69, -0.04, 0.04, 1.69, 0.04, -0.04, -1.69, -0.03, 0.03, 1.67, 0.08, -0.1, -1.65, -0.02, 0.03, 1.69, 0.04, -0.04, -1.69, -0.04, 0.04, 1.69, 0.04, -0.04, -1.69, -0.04, 0.04, 1.69, 0.04, -0.04, -1.69, -0.03, 0.03, 1.66, 0.09, -0.1, -1.65, -0.02, 0.03, 1.69, 0.04, -0.04, -1.69, -0.04, 0.04, 1.69, 0.04, -0.04, -1.69, -0.04, 0.04, 1.69, 0.04, -0.04, -1.69, -0.03, 0.03, 1.65, 0.09, -0.1, -1.65, -0.02, 0.03, 1.69, 0.04, -0.04, -1.69, -0.04, 0.04, 1.69, 0.04, -0.04, -1.69, -0.04, 0.04, 1.69, 0.04, -0.04, -1.69, -0.05, 0.03, 1.67, 0.09, -0.1, -1.65, -0.02, 0.03, 1.69, 0.04, -0.04, -1.69, -0.04, 0.04, 1.69, 0.04, -0.04, -1.69, -0.04, 0.04, 1.69, 0.04, -0.04, -1.69, -0.03, 0.03, 1.65, 0.09], "structure": {"cell_A": [[4.848, 0.0, 0.0], [0.0, 14.545, 0.0], [0.0, 0.0, 51.2]], "symbols": "Rb Br Rb Br Rb Br Rb Br Rb Br Rb Br Rb Br Rb Br Rb Br Rb Br Rb Br Rb Br Rb Br Rb Br Rb Br Rb Br Rb Br Rb Br F Ni F F Ni F F Ni F F Ni F F Ni F F Ni F F Ni F F Ni F F Ni F F Ni F F Ni F F Ni F F Ni F F Ni F F Ni F F Ni F F Ni F F Ni F F Ni F F Ni F F Ni F F Ni F F Ni F F Ni F F Ni F F Ni F F Ni F F Ni F F Ni F F Ni F F Ni F F Ni F F Ni F F Ni F F Ni F F Ni F F Ni F F Ni F F Ni F F Ni F", "substrate_atoms": 36, "positions_from_the_learned_potential_A": [[2.42, 2.42, 6.79], [4.85, 14.54, 6.79], [0.01, 0.01, 10.2], [2.42, 2.42, 10.21], [2.42, 2.42, 13.64], [0.0, 0.0, 13.64], [0.0, 0.0, 17.07], [2.42, 2.42, 17.07], [2.44, 2.39, 20.49], [0.01, 14.5, 20.38], [0.0, 14.49, 23.75], [2.47, 2.29, 23.81], [2.42, 7.27, 6.79], [4.85, 4.85, 6.79], [0.01, 4.86, 10.2], [2.42, 7.27, 10.21], [2.42, 7.27, 13.64], [-0.0, 4.85, 13.64], [-0.0, 4.85, 17.07], [2.42, 7.27, 17.07], [2.43, 7.23, 20.74], [0.01, 4.84, 20.51], [4.84, 4.62, 23.99], [2.49, 7.17, 24.44], [2.42, 12.12, 6.79], [4.85, 9.7, 6.79], [0.01, 9.71, 10.2], [2.42, 12.12, 10.21], [2.42, 12.12, 13.64], [-0.0, 9.7, 13.64], [-0.0, 9.7, 17.07], [2.42, 12.12, 17.07], [2.44, 12.07, 20.52], [0.01, 9.62, 20.53], [4.83, 9.76, 24.05], [2.47, 12.12, 23.86], [3.04, 12.92, 44.41], [3.6, 14.37, 43.37], [4.67, 12.92, 42.49], [2.17, 14.37, 42.02], [1.23, 12.92, 41.09], [0.29, 14.37, 40.16], [2.72, 12.92, 39.76], [3.65, 14.37, 38.82], [4.59, 12.92, 37.89], [2.17, 14.37, 37.47], [1.23, 12.92, 36.53], [0.29, 14.37, 35.59], [2.72, 12.92, 35.17], [3.65, 14.37, 34.23], [4.59, 12.92, 33.3], [2.17, 14.37, 32.87], [1.23, 12.92, 31.94], [0.29, 14.37, 31.0], [2.7, 12.93, 30.58], [3.65, 14.37, 29.67], [4.61, 12.92, 28.75], [2.26, 14.38, 28.22], [1.18, 12.9, 27.39], [0.57, 14.38, 26.37], [3.04, 1.28, 44.41], [3.6, 2.74, 43.37], [4.67, 1.28, 42.49], [2.17, 2.74, 42.02], [1.23, 1.28, 41.09], [0.29, 2.74, 40.16], [2.72, 1.28, 39.76], [3.65, 2.74, 38.82], [4.59, 1.28, 37.89], [2.17, 2.74, 37.47], [1.23, 1.28, 36.53], [0.29, 2.73, 35.59], [2.72, 1.28, 35.17], [3.65, 2.74, 34.23], [4.59, 1.28, 33.3], [2.17, 2.74, 32.87], [1.23, 1.28, 31.94], [0.29, 2.73, 31.01], [2.69, 1.27, 30.57], [3.65, 2.73, 29.7], [4.61, 1.28, 28.76], [2.28, 2.72, 28.24], [1.17, 1.3, 27.41], [0.5, 2.78, 26.43], [3.04, 4.19, 44.41], [3.6, 5.65, 43.37], [4.67, 4.19, 42.49], [2.17, 5.65, 42.02], [1.23, 4.19, 41.09], [0.29, 5.65, 40.16], [2.72, 4.19, 39.76], [3.65, 5.65, 38.82], [4.59, 4.19, 37.89], [2.17, 5.64, 37.47], [1.23, 4.19, 36.53], [0.29, 5.64, 35.59], [2.72, 4.19, 35.17], [3.65, 5.65, 34.23], [4.59, 4.19, 33.3], [2.17, 5.64, 32.87], [1.23, 4.19, 31.94], [0.28, 5.64, 31.01], [2.68, 4.21, 30.55], [3.67, 5.67, 29.64], [4.62, 4.17, 28.81], [2.32, 5.65, 28.16], [1.18, 4.19, 27.5], [0.42, 5.57, 26.46], [3.04, 7.1, 44.41], [3.6, 8.55, 43.37], [4.67, 7.1, 42.49], [2.17, 8.56, 42.02], [1.23, 7.1, 41.09], [0.29, 8.56, 40.16], [2.72, 7.1, 39.76], [3.65, 8.55, 38.82], [4.59, 7.1, 37.89], [2.17, 8.55, 37.47], [1.23, 7.1, 36.53], [0.29, 8.55, 35.59], [2.72, 7.1, 35.17], [3.65, 8.55, 34.23], [4.59, 7.1, 33.3], [2.17, 8.55, 32.87], [1.23, 7.1, 31.94], [0.29, 8.55, 31.01], [2.7, 7.1, 30.55], [3.67, 8.53, 29.64], [4.68, 7.1, 28.73], [2.31, 8.55, 28.17], [1.26, 7.11, 27.2], [0.41, 8.64, 26.47], [3.04, 10.01, 44.41], [3.6, 11.46, 43.37], [4.67, 10.01, 42.49], [2.17, 11.46, 42.02], [1.23, 10.01, 41.09], [0.29, 11.47, 40.16], [2.72, 10.01, 39.76], [3.65, 11.46, 38.82], [4.59, 10.01, 37.89], [2.17, 11.46, 37.47], [1.23, 10.01, 36.53], [0.29, 11.46, 35.59], [2.72, 10.01, 35.17], [3.65, 11.46, 34.23], [4.59, 10.01, 33.3], [2.17, 11.46, 32.87], [1.23, 10.01, 31.94], [0.29, 11.47, 31.02], [2.68, 9.99, 30.55], [3.65, 11.47, 29.7], [4.62, 10.03, 28.82], [2.28, 11.48, 28.24], [1.18, 10.01, 27.51], [0.5, 11.42, 26.43]], "relaxed_positions_A": [[2.42, 2.42, 6.79], [4.85, 14.54, 6.79], [0.01, 0.01, 10.2], [2.42, 2.42, 10.21], [2.42, 2.42, 13.64], [0.0, 0.0, 13.64], [0.0, 0.0, 17.07], [2.42, 2.42, 17.07], [2.43, 2.38, 20.5], [0.01, 14.5, 20.4], [-0.03, 14.49, 23.76], [2.43, 2.28, 23.91], [2.42, 7.27, 6.79], [4.85, 4.85, 6.79], [0.01, 4.86, 10.2], [2.42, 7.27, 10.21], [2.42, 7.27, 13.64], [0.0, 4.85, 13.64], [0.0, 4.85, 17.07], [2.42, 7.27, 17.07], [2.43, 7.23, 20.6], [0.01, 4.85, 20.55], [4.81, 4.61, 24.02], [2.46, 7.16, 24.78], [2.42, 12.12, 6.79], [4.85, 9.7, 6.79], [0.01, 9.71, 10.2], [2.42, 12.12, 10.21], [2.42, 12.12, 13.64], [0.0, 9.7, 13.64], [0.0, 9.7, 17.07], [2.42, 12.12, 17.07], [2.43, 12.08, 20.53], [0.0, 9.62, 20.58], [4.8, 9.76, 24.07], [2.43, 12.13, 23.99], [3.07, 12.92, 44.42], [3.62, 14.37, 43.37], [4.7, 12.92, 42.5], [2.2, 14.38, 42.02], [1.25, 12.92, 41.09], [0.31, 14.38, 40.17], [2.74, 12.92, 39.76], [3.68, 14.38, 38.83], [4.61, 12.92, 37.89], [2.19, 14.37, 37.47], [1.25, 12.92, 36.53], [0.31, 14.37, 35.59], [2.74, 12.92, 35.18], [3.68, 14.38, 34.24], [4.61, 12.92, 33.3], [2.19, 14.37, 32.88], [1.25, 12.92, 31.94], [0.28, 14.37, 31.01], [2.7, 12.93, 30.56], [3.68, 14.37, 29.62], [4.68, 12.92, 28.72], [2.31, 14.37, 28.15], [1.24, 12.9, 27.31], [0.46, 14.38, 26.37], [3.07, 1.28, 44.42], [3.62, 2.74, 43.37], [4.7, 1.28, 42.5], [2.2, 2.74, 42.02], [1.25, 1.29, 41.09], [0.31, 2.74, 40.17], [2.74, 1.28, 39.76], [3.68, 2.74, 38.83], [4.61, 1.29, 37.89], [2.19, 2.74, 37.47], [1.25, 1.28, 36.53], [0.31, 2.74, 35.59], [2.74, 1.28, 35.18], [3.68, 2.74, 34.24], [4.61, 1.29, 33.3], [2.19, 2.74, 32.88], [1.25, 1.28, 31.94], [0.28, 2.73, 31.02], [2.7, 1.27, 30.56], [3.68, 2.74, 29.66], [4.67, 1.29, 28.73], [2.3, 2.73, 28.21], [1.23, 1.3, 27.33], [0.4, 2.77, 26.43], [3.07, 4.19, 44.42], [3.62, 5.65, 43.37], [4.7, 4.19, 42.5], [2.2, 5.65, 42.02], [1.25, 4.2, 41.09], [0.31, 5.65, 40.17], [2.74, 4.19, 39.76], [3.68, 5.65, 38.83], [4.61, 4.2, 37.89], [2.19, 5.65, 37.47], [1.25, 4.19, 36.53], [0.31, 5.64, 35.59], [2.74, 4.19, 35.18], [3.68, 5.65, 34.24], [4.61, 4.2, 33.3], [2.19, 5.65, 32.88], [1.25, 4.19, 31.94], [0.27, 5.65, 31.02], [2.69, 4.21, 30.55], [3.7, 5.67, 29.6], [4.68, 4.18, 28.78], [2.34, 5.66, 28.13], [1.23, 4.2, 27.42], [0.3, 5.57, 26.47], [3.07, 7.1, 44.42], [3.62, 8.56, 43.37], [4.7, 7.1, 42.5], [2.2, 8.56, 42.02], [1.25, 7.1, 41.09], [0.31, 8.56, 40.17], [2.74, 7.1, 39.76], [3.68, 8.56, 38.83], [4.61, 7.1, 37.89], [2.19, 8.56, 37.47], [1.25, 7.1, 36.53], [0.31, 8.55, 35.59], [2.74, 7.1, 35.18], [3.68, 8.56, 34.24], [4.61, 7.1, 33.3], [2.19, 8.56, 32.88], [1.25, 7.1, 31.94], [0.27, 8.56, 31.02], [2.7, 7.1, 30.55], [3.7, 8.53, 29.61], [4.75, 7.1, 28.71], [2.33, 8.54, 28.14], [1.29, 7.11, 27.12], [0.29, 8.64, 26.48], [3.07, 10.01, 44.42], [3.62, 11.47, 43.37], [4.7, 10.01, 42.5], [2.2, 11.47, 42.02], [1.25, 10.01, 41.09], [0.31, 11.47, 40.17], [2.74, 10.01, 39.76], [3.68, 11.47, 38.83], [4.61, 10.01, 37.89], [2.19, 11.47, 37.47], [1.25, 10.01, 36.53], [0.31, 11.46, 35.59], [2.74, 10.01, 35.18], [3.68, 11.47, 34.24], [4.61, 10.01, 33.3], [2.19, 11.47, 32.88], [1.25, 10.01, 31.94], [0.28, 11.47, 31.02], [2.69, 10.0, 30.54], [3.68, 11.47, 29.65], [4.68, 10.03, 28.79], [2.31, 11.48, 28.2], [1.23, 10.0, 27.43], [0.39, 11.42, 26.44]], "largest_force_eV_per_A": 0.074}, "run_times": ["structure search with the learned potential PET-MAD and D3 (156 atoms): 368 s on 16 vCPUs (AMD EPYC).", "r²SCAN+rVV10 potentials and edges of a bulk crystal in our DFT code, 2 runs (2 to 6 atoms): 4 to 6 s each on 16 vCPUs (AMD EPYC).", "HSE06 band edges of a bulk crystal in our DFT code, 2 runs (2 to 6 atoms): 5 to 16 s each on 16 vCPUs (AMD EPYC, Intel Xeon).", "r²SCAN+rVV10 relaxation of a slab in our DFT code, 3 runs (36 to 156 atoms): 45 to 2,754 s each on 16 vCPUs (Intel Xeon).", "r²SCAN+rVV10 single point of a slab in our DFT code (156 atoms): 394 s on 60 vCPUs (Intel Xeon).", "r²SCAN+rVV10 single point of a slab in our DFT code, 2 runs (36 to 120 atoms): 32 to 459 s each on 16 vCPUs (Intel Xeon)."]}